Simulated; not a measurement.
{"material": "Pnnm RuSb₂(010) on R-3m Sr₂NBr(10-11)", "family": "junctions of semiconductors and insulators", "design": {"substrate": "Sr2NBr", "film": "RuSb2", "fit": 1}, "method": "One abrupt interface between two stoichiometric slabs in vacuum, at 0 K, with the film strained to the substrate. Indices are on the axes of each space group's standard setting. Each crystal was relaxed beforehand in r²SCAN+rVV10 in VASP. The learned potential PET-MAD ranked its faces and endings, and with D3 chose the arrangement, and but for magnetic metals and some other magnets set the film's thinning and inner displacements and each slab's far face, which DFT holds as they are. r²SCAN+rVV10 in our DFT code (PAW, 480 eV, dipole correction) relaxed up to 6 Å on each side of the interface, and the same atoms of each slab alone, for up to three pairs of endings. The values are those of the pair with the highest work of separation less the cost of its two cuts, which is the potential's less what the bare slabs gain in DFT. Band edges are those of the unstrained bulk crystals in HSE06, plus any spin–orbit shift from r²SCAN in VASP, lined up by the atoms' potentials in each slab's middle, and followed to the interface along any field there.", "check_against_measurements": {"summary": "The valence offsets were compared with published measurements on 103 pairs, whatever face was measured, and the conduction offsets on 40, many of them derived from measured gaps. They were 0.91 and 0.93 eV off (root mean square). Half of the valence offsets were within 0.38 eV, but 19 missed by over 1 eV, and the worst by 3.9 eV. Sorted afterwards, those with a face that is said to be made neutral by a partly filled plane, or with a warning of a field, did no better than predicting no change, and those with a gap of over 6 eV were about 1.2 eV off. The work and the dipole are unchecked. About a fifth of the library was added after this comparison: most of its magnets, ordered alloys and semimetals, every crystal of over 24 atoms, and those with Pr, Nd or a noble gas.", "properties": {"valence offset": {"bar": "missed, with a mean error in a change of 0.92 eV, against a bar of 0.35 and 1.76 for predicting no change", "least_change_taken_as_resolved": "0.95 eV"}, "conduction offset": {"bar": "missed, with a mean error in a change of 0.70 eV, against a bar of 0.35 and 1.42 for predicting no change", "least_change_taken_as_resolved": "0.95 eV"}}}, "known_limit": "Our DFT code often warns that a k-mesh, which is shifted off Γ, lacks the crystal's symmetry. For 107 bulk crystals with that warning, the HSE06 gaps were within 0.1 eV of VASP's. Its effect on the slabs is untested.", "warnings": ["Nothing tests how far the two crystals would react in time, or whether this interface could be grown. Other faces, endings or oxygen contents can give very different values."], "caution": "Some of these results are doubtful; see the notes after them.", "substrate": {"formula": "Sr2NBr", "space_group": "R-3m", "lattice_lengths_A": [3.923, 3.923, 21.849], "face": "(10-11)", "cells_in_the_ending": 2, "outer_planes_before_relaxing": "Br, Sr₂ at 0.8 Å, N₂ at 1.7 Å, Sr₂ at 2.6 Å", "on_the_relaxed_bare_face": "each element's outermost atom lies at a depth of 0.0 Å for Br, 1.0 Å for Sr and 2.0 Å for N", "hse06_gap_eV": 2.88, "r2scan_rvv10_gap_without_spin_orbit_coupling_eV": 2.2, "spin_orbit_coupling_included": true, "bare_ionisation_energy_eV": 3.93, "bare_electron_affinity_eV": 1.05}, "film": {"formula": "RuSb2", "space_group": "Pnnm", "lattice_lengths_A": [5.96, 6.696, 3.201], "face": "(010)", "cells_in_the_ending": 1, "outer_planes_before_relaxing": "Sb, Ru at 0.9 Å, Sb at 1.9 Å", "on_the_relaxed_bare_face": "each element's outermost atom lies at a depth of 0.0 Å for Sb and 1.1 Å for Ru", "note": "The lattice lengths are the unstrained crystal's, and the bare levels the strained film's.", "hse06_gap_eV": 0.52, "r2scan_rvv10_gap_without_spin_orbit_coupling_eV": 0.17, "spin_orbit_coupling_included": true, "bare_ionisation_energy_eV": 5.34, "bare_electron_affinity_eV": 4.82}, "fit": "6 cells of RuSb₂(010) on 4 of Sr₂NBr(10-11), with [001] along [2-31-1], in 115.7 Å² and 222 atoms; the film is strained by +3.3% and −2.2% in the plane and −0.7% along its normal", "values": {"valence_offset_eV": 0.03, "conduction_offset_eV": -2.33, "work_of_separation_J_per_m2": 0.59, "shortest_distance_across_A": 2.8, "interface_dipole_eV": 1.44, "alignment": "between types I and II, as the two valence edges are nearly level"}, "standard_errors": {"valence_offset_eV": 0.2, "conduction_offset_eV": 0.2, "interface_dipole_eV": 0.2}, "definitions": {"valence_offset_eV": "The film's valence edge less the substrate's.", "conduction_offset_eV": "The film's conduction edge less the substrate's.", "work_of_separation_J_per_m2": "The energy to part the interface into two relaxed slabs, with the film still strained.", "shortest_distance_across_A": "The shortest distance between an atom of the substrate and one of the film.", "interface_dipole_eV": "How far joining raises the film's levels against the substrate's, from where a common vacuum level puts them.", "standard_errors": "Rough allowances for tied endings, a field in a slab, charge in r²SCAN's bands or a semimetal's gap on the k-mesh. They aren't statistical, and leave out the method's own error."}, "search": ["the learned potential PET-MAD, with D3's dispersion, relaxed 32 placings, and has a work of separation of 0.70 J/m² for this one", "Sr₂NBr(10-11) is made neutral by a partly filled outer plane, and ends, before relaxing and in 2 cells of its face, in Br, Sr₂ at 0.8 Å, N₂ at 1.7 Å, Sr₂ at 2.6 Å", "RuSb₂ ends, before relaxing and in one cell of its face, in Sb, Ru at 0.9 Å, Sb at 1.9 Å"], "other_endings": [], "bonding": "shortest distance across 2.80 Å (Ru–Br, the film's atom first); contacts within 1.17 times their covalent radii and 0.7 Å of both atoms' shortest: Ru–Br 1.7 per nm² at 2.80 Å, Sb–Sr 4.3 per nm² at 3.12–3.83 Å, Ru–Sr 1.7 per nm² at 3.61–3.75 Å", "structure": {"cell_A": [[-5.885, -7.37, 0.0], [9.808, -7.37, 0.0], [0.0, 0.0, 57.6]], "symbols": "Br Sr Sr N N Sr Sr Br Br Sr Sr N N Sr Sr Br Br Sr Sr N N Sr Sr Br Br Sr Sr N N Sr Sr Br Br Sr Sr N N Sr Sr Br Br Sr Sr N N Sr Sr Br Br Sr Sr N N Sr Sr Br Br Sr Sr N N Sr Sr Br Br Sr Sr N N Sr Sr Br Br Sr Sr N N Sr Sr Br Br Sr Sr N N Sr Sr Br Br Sr Sr N N Sr Sr Br Sb Ru Sb Sb Ru Sb Sb Ru Sb Sb Ru Sb Sb Ru Sb Sb Ru Sb Sb Ru Sb Sb Ru Sb Sb Ru Sb Sb Ru Sb Sb Ru Sb Sb Ru Sb Sb Ru Sb Sb Ru Sb Sb Ru Sb Sb Ru Sb Sb Ru Sb Sb Ru Sb Sb Ru Sb Sb Ru Sb Sb Ru Sb Sb Ru Sb Sb Ru Sb Sb Ru Sb Sb Ru Sb Sb Ru Sb Sb Ru Sb Sb Ru Sb Sb Ru Sb Sb Ru Sb Sb Ru Sb Sb Ru Sb Sb Ru Sb Sb Ru Sb Sb Ru Sb Sb Ru Sb Sb Ru Sb Sb Ru Sb Sb Ru Sb Sb Ru Sb Sb Ru Sb Sb Ru Sb", "substrate_atoms": 96, "positions_from_the_learned_potential_A": [[3.91, -13.68, 6.89], [5.81, -11.38, 7.9], [0.08, -4.0, 7.9], [-1.97, -2.82, 8.87], [3.92, -10.14, 8.9], [-0.01, -1.12, 9.5], [5.9, -8.59, 9.66], [-3.89, -6.08, 10.33], [-0.03, -6.08, 10.32], [-1.93, -3.6, 11.23], [3.9, -10.95, 11.25], [0.0, -2.07, 12.12], [5.88, -9.45, 12.1], [3.92, -7.97, 13.0], [7.85, -7.97, 13.0], [-1.96, -5.51, 13.77], [3.92, -12.88, 13.77], [-0.0, -3.06, 14.53], [5.88, -10.43, 14.53], [3.92, -8.94, 15.45], [7.85, -8.94, 15.45], [5.88, -7.45, 16.36], [-0.0, -0.08, 16.36], [-0.0, -4.99, 17.12], [-3.92, -4.99, 17.12], [3.92, -9.9, 17.89], [-1.96, -2.53, 17.89], [5.88, -8.41, 18.8], [-0.0, -1.04, 18.8], [-0.0, -6.92, 19.72], [-3.92, -6.92, 19.72], [3.92, -11.84, 20.48], [-1.96, -4.47, 20.48], [5.88, -9.38, 21.25], [-0.0, -2.01, 21.25], [7.85, -7.9, 22.08], [3.92, -7.9, 22.08], [3.89, -13.82, 23.03], [-1.95, -6.44, 23.02], [5.9, -11.25, 23.76], [-0.04, -3.92, 23.94], [7.83, -8.83, 24.81], [3.93, -8.86, 24.81], [1.92, -7.29, 25.29], [-1.97, -7.29, 25.31], [-3.91, -5.84, 26.11], [-0.02, -6.24, 26.63], [4.21, -10.81, 27.25], [1.95, -6.31, 6.89], [3.85, -4.01, 7.9], [2.04, -11.37, 7.9], [-0.0, -10.19, 8.87], [1.96, -2.77, 8.9], [1.95, -8.49, 9.5], [-1.95, -8.59, 9.66], [3.96, -6.08, 10.33], [7.81, -6.08, 10.32], [0.03, -10.97, 11.23], [1.94, -3.58, 11.25], [1.96, -9.44, 12.12], [-1.96, -9.45, 12.1], [-3.92, -7.97, 13.0], [-0.0, -7.97, 13.0], [5.88, -5.51, 13.77], [1.96, -5.51, 13.77], [1.96, -10.43, 14.53], [3.92, -3.06, 14.53], [1.96, -1.57, 15.45], [-0.0, -8.94, 15.45], [-1.96, -7.45, 16.36], [1.96, -7.45, 16.36], [1.96, -12.36, 17.12], [3.92, -4.99, 17.12], [1.96, -2.53, 17.89], [-0.0, -9.9, 17.89], [-1.96, -8.41, 18.8], [1.96, -8.41, 18.8], [7.85, -6.92, 19.72], [3.92, -6.92, 19.72], [1.96, -4.47, 20.48], [5.88, -4.47, 20.48], [-1.96, -9.38, 21.25], [1.96, -9.38, 21.25], [-0.0, -7.93, 22.08], [-3.93, -7.89, 22.08], [1.92, -6.42, 23.02], [5.92, -6.43, 23.02], [3.92, -3.9, 23.82], [1.96, -11.31, 23.96], [-0.0, -8.86, 24.67], [1.96, -1.52, 24.91], [3.88, -14.6, 25.37], [5.95, -7.22, 25.34], [3.87, -5.93, 26.14], [7.85, -5.99, 26.56], [1.84, -3.86, 27.25], [4.7, -8.59, 50.71], [0.23, -7.26, 49.6], [2.81, -7.26, 48.85], [4.28, -10.34, 47.3], [3.73, -7.93, 46.41], [1.22, -7.98, 45.47], [4.65, -8.59, 44.02], [0.31, -7.31, 43.08], [2.83, -7.27, 42.15], [4.3, -10.34, 40.69], [3.74, -7.93, 39.76], [1.22, -7.98, 38.83], [4.65, -8.59, 37.37], [0.31, -7.31, 36.43], [2.83, -7.27, 35.5], [4.3, -10.34, 34.04], [3.76, -7.93, 33.1], [1.25, -7.97, 32.22], [4.69, -8.62, 30.69], [0.38, -7.38, 29.91], [2.8, -7.33, 28.91], [-0.21, -4.91, 50.71], [5.14, -10.94, 49.6], [-2.09, -3.57, 48.85], [-0.62, -6.66, 47.3], [-1.17, -4.24, 46.41], [6.12, -11.66, 45.47], [-0.25, -4.9, 44.02], [5.21, -11.0, 43.08], [-2.07, -3.59, 42.15], [-0.6, -6.65, 40.69], [-1.16, -4.24, 39.76], [6.12, -11.66, 38.83], [-0.25, -4.9, 37.37], [5.21, -11.0, 36.43], [-2.07, -3.59, 35.5], [-0.6, -6.65, 34.04], [-1.16, -4.25, 33.08], [6.13, -11.64, 32.19], [-0.23, -4.9, 30.62], [5.24, -11.07, 29.83], [-2.09, -3.6, 28.72], [6.66, -6.14, 50.71], [2.19, -4.8, 49.6], [4.77, -4.8, 48.85], [6.25, -7.89, 47.3], [5.69, -5.47, 46.41], [3.18, -5.52, 45.47], [6.61, -6.13, 44.02], [2.27, -4.86, 43.08], [4.79, -4.81, 42.15], [6.27, -7.88, 40.69], [5.7, -5.47, 39.76], [3.18, -5.52, 38.83], [6.61, -6.13, 37.37], [2.27, -4.86, 36.43], [4.79, -4.81, 35.5], [6.27, -7.88, 34.04], [5.7, -5.49, 33.12], [3.18, -5.51, 32.17], [6.66, -6.19, 30.75], [2.38, -4.85, 29.8], [4.92, -4.79, 28.98], [1.75, -2.45, 50.71], [7.1, -8.49, 49.6], [-0.13, -1.12, 48.85], [1.34, -4.2, 47.3], [0.79, -1.78, 46.41], [8.08, -9.21, 45.47], [1.71, -2.45, 44.02], [7.17, -8.54, 43.08], [-0.11, -1.13, 42.15], [1.36, -4.2, 40.69], [0.8, -1.79, 39.76], [8.08, -9.21, 38.83], [1.71, -2.45, 37.37], [7.17, -8.54, 36.43], [-0.11, -1.13, 35.5], [1.36, -4.2, 34.04], [0.81, -1.79, 33.09], [8.1, -9.21, 32.18], [1.73, -2.42, 30.66], [7.25, -8.61, 29.85], [-0.18, -1.08, 28.65], [2.74, -11.05, 50.71], [-1.73, -9.72, 49.6], [0.85, -9.72, 48.85], [2.32, -12.8, 47.3], [1.77, -10.38, 46.41], [-0.74, -10.43, 45.47], [2.69, -11.05, 44.02], [-1.65, -9.77, 43.08], [0.87, -9.73, 42.15], [2.34, -12.8, 40.69], [1.78, -10.39, 39.76], [-0.74, -10.43, 38.83], [2.69, -11.05, 37.37], [-1.65, -9.77, 36.43], [0.87, -9.73, 35.5], [2.34, -12.8, 34.04], [1.79, -10.39, 33.09], [-0.73, -10.44, 32.24], [2.66, -11.06, 30.63], [-1.56, -9.81, 29.95], [0.79, -9.69, 28.65], [-2.17, -7.37, 50.71], [3.18, -13.4, 49.6], [-4.05, -6.03, 48.85], [-2.58, -9.12, 47.3], [-3.13, -6.7, 46.41], [4.16, -14.12, 45.47], [-2.21, -7.36, 44.02], [3.25, -13.46, 43.08], [-4.04, -6.04, 42.15], [-2.56, -9.11, 40.69], [-3.12, -6.7, 39.76], [4.16, -14.12, 38.83], [-2.21, -7.36, 37.37], [3.25, -13.46, 36.43], [-4.04, -6.04, 35.5], [-2.56, -9.11, 34.04], [-3.11, -6.7, 33.14], [4.17, -14.11, 32.26], [-2.11, -7.41, 30.82], [3.3, -13.53, 29.95], [-4.02, -6.17, 29.19]], "relaxed_positions_A": [[3.91, -13.68, 6.89], [5.81, -11.38, 7.9], [0.08, -4.0, 7.9], [-1.97, -2.82, 8.87], [3.92, -10.14, 8.9], [-0.01, -1.12, 9.5], [5.9, -8.59, 9.66], [-3.89, -6.08, 10.33], [-0.03, -6.08, 10.32], [-1.93, -3.6, 11.23], [3.9, -10.95, 11.25], [0.0, -2.07, 12.12], [5.88, -9.45, 12.1], [3.92, -7.97, 13.0], [7.85, -7.97, 13.0], [-1.96, -5.51, 13.77], [3.92, -12.88, 13.77], [0.0, -3.06, 14.53], [5.88, -10.43, 14.53], [3.92, -8.94, 15.45], [7.85, -8.94, 15.45], [5.88, -7.45, 16.36], [0.0, -0.08, 16.36], [0.0, -4.99, 17.12], [-3.92, -4.99, 17.12], [3.92, -9.9, 17.89], [-1.96, -2.53, 17.89], [5.88, -8.41, 18.8], [0.0, -1.04, 18.8], [0.0, -6.92, 19.72], [-3.92, -6.92, 19.72], [3.92, -11.84, 20.48], [-1.96, -4.47, 20.48], [5.88, -9.38, 21.25], [0.0, -2.01, 21.25], [7.85, -7.91, 22.12], [3.92, -7.91, 22.13], [3.9, -13.77, 22.99], [-1.94, -6.41, 23.0], [5.91, -11.23, 23.76], [-0.04, -3.93, 23.98], [7.85, -8.81, 24.66], [3.93, -8.87, 24.72], [1.91, -7.29, 25.25], [-1.95, -7.26, 25.28], [-3.9, -5.82, 26.07], [0.02, -6.23, 26.56], [4.18, -10.82, 27.31], [1.95, -6.31, 6.89], [3.85, -4.01, 7.9], [2.04, -11.37, 7.9], [-0.0, -10.19, 8.87], [1.96, -2.77, 8.9], [1.95, -8.49, 9.5], [-1.95, -8.59, 9.66], [3.96, -6.08, 10.33], [7.81, -6.08, 10.32], [0.03, -10.97, 11.23], [1.94, -3.58, 11.25], [1.96, -9.44, 12.12], [-1.96, -9.45, 12.1], [-3.92, -7.97, 13.0], [0.0, -7.97, 13.0], [5.88, -5.51, 13.77], [1.96, -5.51, 13.77], [1.96, -10.43, 14.53], [3.92, -3.06, 14.53], [1.96, -1.57, 15.45], [0.0, -8.94, 15.45], [-1.96, -7.45, 16.36], [1.96, -7.45, 16.36], [1.96, -12.36, 17.12], [3.92, -4.99, 17.12], [1.96, -2.53, 17.89], [0.0, -9.9, 17.89], [-1.96, -8.41, 18.8], [1.96, -8.41, 18.8], [7.85, -6.92, 19.72], [3.92, -6.92, 19.72], [1.96, -4.47, 20.48], [5.88, -4.47, 20.48], [-1.96, -9.38, 21.25], [1.96, -9.38, 21.25], [-0.0, -7.93, 22.11], [-3.93, -7.9, 22.12], [1.93, -6.39, 22.99], [5.91, -6.39, 23.0], [3.92, -3.9, 23.85], [1.96, -11.31, 23.99], [-0.0, -8.87, 24.59], [1.96, -1.49, 24.8], [3.91, -14.56, 25.31], [5.94, -7.2, 25.31], [3.87, -5.96, 26.15], [7.86, -6.02, 26.52], [1.84, -3.84, 27.32], [4.71, -8.6, 50.76], [0.25, -7.27, 49.65], [2.83, -7.27, 48.9], [4.3, -10.35, 47.35], [3.75, -7.94, 46.46], [1.23, -7.99, 45.53], [4.66, -8.6, 44.07], [0.32, -7.32, 43.13], [2.84, -7.28, 42.2], [4.32, -10.35, 40.74], [3.76, -7.94, 39.81], [1.23, -7.99, 38.88], [4.66, -8.6, 37.42], [0.32, -7.32, 36.48], [2.84, -7.28, 35.55], [4.32, -10.35, 34.09], [3.77, -7.94, 33.15], [1.27, -7.98, 32.25], [4.67, -8.63, 30.75], [0.38, -7.36, 29.97], [2.81, -7.32, 28.94], [-0.19, -4.92, 50.76], [5.15, -10.95, 49.65], [-2.08, -3.59, 48.9], [-0.61, -6.67, 47.35], [-1.16, -4.25, 46.46], [6.14, -11.67, 45.53], [-0.24, -4.92, 44.07], [5.23, -11.01, 43.13], [-2.06, -3.6, 42.2], [-0.59, -6.67, 40.74], [-1.15, -4.26, 39.81], [6.14, -11.67, 38.88], [-0.24, -4.92, 37.42], [5.23, -11.01, 36.48], [-2.06, -3.6, 35.55], [-0.59, -6.67, 34.09], [-1.15, -4.25, 33.13], [6.14, -11.66, 32.22], [-0.24, -4.88, 30.67], [5.25, -11.07, 29.89], [-2.13, -3.6, 28.77], [6.67, -6.15, 50.76], [2.21, -4.81, 49.65], [4.79, -4.81, 48.9], [6.26, -7.9, 47.35], [5.71, -5.48, 46.46], [3.19, -5.53, 45.53], [6.63, -6.14, 44.07], [2.28, -4.87, 43.13], [4.81, -4.82, 42.2], [6.28, -7.89, 40.74], [5.72, -5.48, 39.81], [3.19, -5.53, 38.88], [6.63, -6.14, 37.42], [2.28, -4.87, 36.48], [4.81, -4.82, 35.55], [6.28, -7.89, 34.09], [5.71, -5.49, 33.17], [3.2, -5.52, 32.21], [6.63, -6.18, 30.8], [2.38, -4.85, 29.87], [4.9, -4.79, 29.01], [1.77, -2.46, 50.76], [7.11, -8.5, 49.65], [-0.12, -1.13, 48.9], [1.36, -4.21, 47.35], [0.8, -1.79, 46.46], [8.1, -9.22, 45.53], [1.72, -2.46, 44.07], [7.19, -8.55, 43.13], [-0.1, -1.14, 42.2], [1.38, -4.21, 40.74], [0.81, -1.8, 39.81], [8.1, -9.22, 38.88], [1.72, -2.46, 37.42], [7.19, -8.55, 36.48], [-0.1, -1.14, 35.55], [1.38, -4.21, 34.09], [0.82, -1.8, 33.14], [8.12, -9.22, 32.21], [1.73, -2.43, 30.72], [7.23, -8.61, 29.93], [-0.22, -1.08, 28.75], [2.75, -11.06, 50.76], [-1.71, -9.73, 49.65], [0.86, -9.73, 48.9], [2.34, -12.81, 47.35], [1.79, -10.39, 46.46], [-0.73, -10.44, 45.53], [2.7, -11.06, 44.07], [-1.64, -9.78, 43.13], [0.88, -9.74, 42.2], [2.36, -12.81, 40.74], [1.79, -10.4, 39.81], [-0.73, -10.44, 38.88], [2.7, -11.06, 37.42], [-1.64, -9.78, 36.48], [0.88, -9.74, 35.55], [2.36, -12.81, 34.09], [1.79, -10.4, 33.13], [-0.71, -10.45, 32.26], [2.66, -11.05, 30.68], [-1.57, -9.79, 29.99], [0.75, -9.65, 28.71], [-2.15, -7.38, 50.76], [3.19, -13.41, 49.65], [-4.04, -6.04, 48.9], [-2.57, -9.13, 47.35], [-3.12, -6.71, 46.46], [4.17, -14.13, 45.53], [-2.2, -7.37, 44.07], [3.27, -13.47, 43.13], [-4.02, -6.05, 42.2], [-2.55, -9.12, 40.74], [-3.11, -6.71, 39.81], [4.17, -14.13, 38.88], [-2.2, -7.37, 37.42], [3.27, -13.47, 36.48], [-4.02, -6.05, 35.55], [-2.55, -9.12, 34.09], [-3.09, -6.71, 33.2], [4.2, -14.13, 32.29], [-2.13, -7.39, 30.87], [3.29, -13.53, 30.02], [-4.02, -6.18, 29.17]], "largest_force_eV_per_A": 0.041}, "notes_on_the_results": {"warnings": ["Sr₂NBr's bare levels, and so the dipole, are those of its partly filled plane, and may be far from a real surface's. So may the line-up, where the crystals hardly bond.", "In r²SCAN's narrower gaps the two crystals' bands overlap, so charge that passes between them may make the offsets too small."]}, "run_times": ["structure search with the learned potential PET-MAD and D3 (222 atoms): 265 s on 16 vCPUs (Intel Xeon).", "r²SCAN+rVV10 potentials and edges of a bulk crystal in our DFT code, 2 runs (4 to 6 atoms): 5 to 6 s each on 16 vCPUs (AMD EPYC, Intel Xeon).", "HSE06 band edges of a bulk crystal in our DFT code, 2 runs (4 to 6 atoms): 7 to 38 s each on 16 vCPUs (AMD EPYC, Intel Xeon).", "r²SCAN+rVV10 relaxation of a slab in our DFT code, 3 runs (96 to 222 atoms): 195 to 1,774 s each on 16 vCPUs (Intel Xeon).", "r²SCAN+rVV10 single point of a slab in our DFT code, 3 runs (96 to 222 atoms): 42 to 822 s each on 16 vCPUs (AMD EPYC, Intel Xeon)."]}